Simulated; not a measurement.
{"property": "how strain changes a point defect's energies", "host": "anatase TiO2", "formula": "TiO2", "defect": "Al on a site of Ti paired with an interstitial H", "symbol": "Al_Ti–H_i", "method": "Plane-wave PAW DFT, in a supercell of 162 sites with one k-point away from Γ, Gaussian smearing of 0.01 eV and no symmetry, at 0 K and without vibrations, dispersion or spin–orbit coupling. Each charge starts from its own lowest site, structure and spin, which a search of many sites, rebonded shapes and random moves had found in r²SCAN and HSE06, without strain and with an older build. HSE06 relaxed the atoms to 0.005 eV/Å without strain, and to 0.01 at each strain of the series. DD-r²SCAN and r²SCAN each moved the atoms again, without strain. Each method has its own lattice and elastic constants, and its cutoff's middle is 510 eV in HSE06, 570 eV in DD-r²SCAN and 570 eV in r²SCAN. DD-r²SCAN is a dielectric-dependent global hybrid on r²SCAN, whose 16.6% of exact exchange is the inverse of r²SCAN's optical permittivity. Each relaxed cell was searched for lower electronic states. A strained one starts from the unstrained structure and magnetic order, so another form may come lower under strain. Dipoles come from the stress less the perfect supercell's, averaged over the defect's own symmetry.", "known_error": "Against measurements, and as a share of their mean size, HSE06 missed the volumes of 12 dopants in Si, Ge, GaAs and diamond by 20% on average, the pressure shifts of 16 levels in Si, Ge, GaAs and InP by 19%, and the traceless dipoles of 6 defects in Si and diamond by 26%, with every clear sign right. Most of those levels' shifts are largely the band's own. No other host was checked, and so no oxide or nitride.", "definitions": "Strain and stress are positive in tension. The conventional cell's a lies along x and its b in the plane of x and y, and tensors are listed as xx, yy, zz, yz, xz and xy. The elastic dipole is minus the formation energy's slope in the strain, with the atoms' chemical potentials fixed. The relaxation volume is that energy's slope in the pressure, where 1 Å³ is 6.24 meV/GPa. It's the crystal's change of volume at a fixed number of sites. An atom's listed neighbours are only its nearest, and may leave out bonds that are over about a tenth longer. Under biaxial strain the crystal is a film on the named plane with a free face, and under uniaxial stress a bar along the named direction with free sides, both by linear elasticity. Slopes are for the printed orientation under each equivalent plane or direction. The series takes at each sign the one that lowers the energy most, as if the defect could turn. The values hold only for the printed form and its copies under the host's symmetry. Any form on an unlike site or along an unlike bond wasn't strained, though it can lie close in energy and have slopes of the other sign.", "notes": ["This host's static permittivity grows quickly under tension, and its inverse is extrapolated linearly, so charged states' values there are less sure.", "By the search it can also take the charge +1, at which it wasn't strained."], "host_crystal": {"space_group": "I4_1/amd", "a_b_c_Å": {"HSE06": [3.759, 3.759, 9.586], "DD-r²SCAN": [3.758, 3.758, 9.541], "r²SCAN": [3.777, 3.777, 9.581]}, "volume_per_atom_Å3": {"HSE06": 11.29, "DD-r²SCAN": 11.23, "r²SCAN": 11.39}, "bulk_modulus_GPa": {"HSE06": 201, "DD-r²SCAN": 204, "r²SCAN": 189}, "elastic_constants_in_HSE06_GPa": {"C11": 371, "C12": 164, "C13": 159, "C33": 227, "C44": 53, "C66": 67}, "band_gap_eV": {"HSE06": 3.71, "DD-r²SCAN": 4.0, "r²SCAN": 2.52}, "gap_under_pressure_meV_per_GPa": {"HSE06": -1.3, "DD-r²SCAN": -1.5, "r²SCAN": -3.4}}, "states": [{"charge": 0, "net_spin_μB": 0, "structure_in_HSE06": {"point_group_within_0.1_Å": "1", "in_words": "One H lies between the sites, with 1 O at 0.97 Å. One Al has 6 O at 1.85 to 1.96 Å, and lies on a site of Ti, which in the perfect crystal has 6 neighbours at a mean 1.94 Å.", "nearest_atoms_Å": ["H -0.61 0.96 -0.07", "Al 0.61 -0.96 0.08", "O 0.35 0.96 -0.20", "O 0.61 -2.76 -0.34", "O 2.45 -0.83 0.43", "O 0.59 -0.93 1.98", "O 0.63 -0.84 -1.84", "O -1.27 -0.91 0.44"]}, "Bader_charges_and_volumes_in_HSE06": "H +0.62 e and 1.8 Å³; Al +2.60 e and 3.2 Å³; the perfect host's O -1.23 e and 13.6 Å³; the perfect host's Ti +2.45 e and 6.8 Å³", "elastic_dipole_eV": {"HSE06": [-1.8, -0.6, -2.4, -0.2, -0.4, 0.2], "DD-r²SCAN": [-2.4, -1.1, -2.8, -0.3, -0.4, 0.2], "r²SCAN": [-2.3, -1.2, -2.7, -0.3, -0.4, 0.2]}, "relaxation_volume_Å3": {"HSE06": -1.5, "DD-r²SCAN": -1.9, "r²SCAN": -2.0}, "slopes_of_the_formation_energy": {"meV_per_%_of_biaxial_strain": {"(0 0 1)": {"HSE06": -9, "DD-r²SCAN": -3, "r²SCAN": -3}}, "meV_per_%_of_strain_under_uniaxial_stress": {"[1 0 0]": {"HSE06": 3, "DD-r²SCAN": 6, "r²SCAN": 5}, "[0 1 0]": {"HSE06": -11, "DD-r²SCAN": -9, "r²SCAN": -8}}}}], "agreement_of_the_methods": "Each of the defect's volumes and slopes has 3 methods. Of the 3 that aren't close to zero, they agree on every sign, and their range is a median 27% of the largest size.", "series_in_HSE06": {"hydrostatic_pressure": {"volume_change_%": [-1.5, 0.0, 1.5], "pressure_GPa": [3.09, 0.0, -2.93], "band_gap_eV": [3.703, 3.708, 3.711], "charge_0": {"change_in_formation_energy_meV": [-32, 0, 25], "mean_distance_from_H_to_its_1_nearest_O_Å": [0.971, 0.971, 0.971], "mean_distance_from_Al_to_its_6_nearest_O_Å": [1.896, 1.906, 1.916]}}, "biaxial_strain_on_(0 0 1)": {"strain_%": [-2.0, -1.0, 0.0, 1.0, 2.0], "stress_GPa": [-6.25, -3.12, 0.0, 3.17, 6.36], "volume_change_per_unit_strain": 0.6, "band_gap_eV": [3.934, 3.819, 3.708, 3.61, 3.522], "charge_0": {"change_in_formation_energy_meV": [-2, 4, 0, -14, -41], "mean_distance_from_H_to_its_1_nearest_O_Å": [0.971, 0.971, 0.971, 0.971, 0.97], "mean_distance_from_Al_to_its_6_nearest_O_Å": [1.894, 1.899, 1.906, 1.912, 1.919]}}, "uniaxial_stress_along_[1 0 0]_unless_another_is_named": {"strain_%": [-1.0, 0.0, 1.0], "stress_GPa": [-2.52, 0.0, 2.47], "volume_change_per_unit_strain": 0.24, "band_gap_eV": [3.755, 3.708, 3.671], "charge_0": {"direction": ["[1 0 0]", null, "[0 1 0]"], "change_in_formation_energy_meV": [-4, 0, -12], "mean_distance_from_H_to_its_1_nearest_O_Å": [0.971, 0.971, 0.97], "mean_distance_from_Al_to_its_6_nearest_O_Å": [1.903, 1.906, 1.908]}}}, "run_times": ["HSE06 relaxation and search for lower states of the perfect supercell, in the DFT code (162 atoms): 39 s on one H200.", "HSE06 relaxation and search for lower states, in the DFT code (163 atoms): 35 s on one H200.", "HSE06 relaxations and searches for lower states under strain of the perfect supercell, in the DFT code, 3 runs (162 atoms): 61 to 113 s each on one H200.", "HSE06 relaxations and searches for lower states under strain of the perfect supercell, in the DFT code (162 atoms): 71 s on one H100.", "HSE06 relaxations and searches for lower states under strain, in the DFT code (163 atoms): 241 s on one H200.", "DD-r²SCAN relaxation and search for lower states of the perfect supercell, in the DFT code (162 atoms): 51 s on one H200.", "DD-r²SCAN relaxation and search for lower states, in the DFT code (163 atoms): 50 s on one H100.", "r²SCAN relaxation and search for lower states of the perfect supercell, in the DFT code (162 atoms): 199 s on 8 vCPUs (AMD EPYC).", "r²SCAN relaxation and search for lower states, in the DFT code (163 atoms): 322 s on 8 vCPUs (AMD EPYC)."]}